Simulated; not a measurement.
{"formula": "Fr2AgAlI6", "space_group": "Fm-3m", "property": "band gap", "method": {"name": "HSE06, without phonons or spin–orbit coupling, but for the values that name the coupling", "program": "dft", "known_error": "In our tests on 80 compounds of Cu or Ag, HSE06 missed the measured gap by 0.35 eV on average, and was usually too narrow."}, "notes": ["The change that spin–orbit coupling makes to the gap is from HSE06 made self-consistent with it.", "The remaining notes are on the crystal's structure and ground state.", "Nearly all the compounds of Fr from which the hull is built are copies of like elements' compounds, so a missing competing phase is likelier than usual.", "The ground state's two gaps alone don't show whether spin–orbit coupling has inverted the bands."], "values": {"band_gap_eV": 0.82, "gap_type": "direct", "valence_top_at": "Γ", "conduction_bottom_at": "Γ", "least_direct_gap_eV": 0.82, "band_gap_with_spin_orbit_eV": 0.5, "least_direct_gap_with_spin_orbit_eV": 0.5}, "structure": {"cell": {"a": 11.581}, "sites": [["Fr", "8c", 0.25, 0.25, 0.25], ["Ag", "4a", 0, 0, 0], ["Al", "4b", 0.5, 0.5, 0.5], ["I", "24e", 0.2597, 0, 0]], "relaxed_in": "r²SCAN+rVV10", "starting_structure": "a guess, made by putting other elements into a known structure and scaling its cell"}, "ground_state": {"method": "r²SCAN+rVV10", "program": "dft", "energy_above_hull_meV_per_atom": 68, "band_gap_eV": 0.41, "band_gap_with_spin_orbit_eV": 0.14, "magnetic_order": "none"}, "run_times": {"this_property": ["HSE06 single point with band energies (10 atoms, 3×3×3 k-mesh, bands at 3 k-points): 20 s on 32 vCPUs (Intel Xeon).", "HSE06 single point (10 atoms, 3×3×3 k-mesh): 18 s on 16 vCPUs (Intel Xeon).", "HSE06+SOC single point (10 atoms, 3×3×3 k-mesh): 4.0 min on 32 vCPUs (Intel Xeon).", "HSE06+SOC single point with band energies (10 atoms, 3×3×3 k-mesh, bands at 2 k-points): 11 min on 32 vCPUs (Intel Xeon).", "Together these used 8.4 vCPU-hours."]}}